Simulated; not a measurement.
{"series": "Core-level shifts of the host's atoms around a guest on a site of O next to a vacancy of Al in rhombohedral LaAlO₃", "what_changes": "the guest and the charge, and with them at times the shape or the kind of site", "about": "These values are gathered from the members' own records, and the series may have further members that aren't given here. A pair of members is compared in the methods that have both. The methods disagree on it if two put it in opposite orders, each by more than any stated margin, and it's otherwise too close to tell if one is within that margin. Signs are counted likewise. A percentage is null where the mean size is within the margin. Agreement between methods doesn't show that they're right.", "quantities": [{"quantity": "the Al 2p shift of the defect's own Al, or else of the one whose bonds it changes most, or if our count of bonds finds none, of the one within 5.5 Å that has the largest initial-state shift, against its own site in the perfect crystal (or, if it's on none, the mean of the sites), in eV", "methods_and_checks": ["Each is a ΔSCF shift in VASP, with a whole core hole, on r²SCAN's structure in a cell of 160 sites, and is positive for a higher binding energy. A small v is a vacancy. This method missed its lab check: r²SCAN's shifts of hosts' atoms were a mean 56% off those measured for the same bonds at surfaces, at interfaces and in films, mostly too large at charged defects and too small at neutral ones, and its shifts of guests were 89% off. That of Si–H in silicon had the wrong sign, and no metal's line was checked. In our tests on a few gas molecules, the frozen core of this PAW file for Al put two Al 2p shifts a mean 0.15 eV (12%) off all-electron ΔSCF's in PySCF."], "members": [{"member": "F_O–v_Al(-2)", "note": "The Al is on or near a site of its own, 1.9 Å from the nearest part of the defect, and has 5 O at 1.83 to 1.90 Å and 1 F at 1.87 Å. Another Al's initial-state shift in r²SCAN is the other way, -0.46 eV against this one's +0.07.", "r²SCAN": 0.11, "HSE06": 0.12, "PBEsol": 0.09}, {"member": "N_O–v_Al(+2)", "note": "The Al is on or near a site of its own, 3.6 Å from the nearest part of the defect, and has 5 O at 1.78 to 1.88 Å. Another Al's initial-state shift in r²SCAN is the other way, -0.26 eV against this one's +0.43.", "r²SCAN": 0.43, "HSE06": 0.47, "PBEsol": 0.42}], "agreement": {"margin": 0.1, "all methods": {"on_each_member's_sign": {"agree": 1, "disagree": 0, "too_close_to_tell": 1}, "on_each_pair's_order": {"agree": 1, "disagree": 0}}, "HSE06 against r²SCAN": {"on_each_member's_sign": {"agree": 2, "disagree": 0}, "on_each_pair's_order": {"agree": 1, "disagree": 0}, "mean_difference": 0.025, "mean_absolute_difference_as_percent_of_the_mean_size": 9.3, "mean_absolute_difference_in_changes_between_members_as_percent_of_their_mean_size": 9.4}, "PBEsol against r²SCAN": {"on_each_member's_sign": {"agree": 1, "disagree": 0, "too_close_to_tell": 1}, "on_each_pair's_order": {"agree": 1, "disagree": 0}, "mean_difference": -0.015, "mean_absolute_difference_as_percent_of_the_mean_size": 5.6, "mean_absolute_difference_in_changes_between_members_as_percent_of_their_mean_size": 3.1}}}, {"quantity": "the O 1s shift of any O that is bonded to H, or else of the defect's own O, or else of the one whose bonds it changes most, or if our count of bonds finds none, of the one within 5.5 Å that has the largest initial-state shift, against its own site in the perfect crystal (or, if it's on none, the mean of the sites), in eV", "methods_and_checks": ["Each is a ΔSCF shift in VASP, with a whole core hole, on r²SCAN's structure in a cell of 160 sites, and is positive for a higher binding energy. A small v is a vacancy. This method missed its lab check: r²SCAN's shifts of hosts' atoms were a mean 56% off those measured for the same bonds at surfaces, at interfaces and in films, mostly too large at charged defects and too small at neutral ones, and its shifts of guests were 89% off. That of Si–H in silicon had the wrong sign, and no metal's line was checked."], "members": [{"member": "F_O–v_Al(-2)", "note": "The O is on or near a site of its own, 2.1 Å from the nearest part of the defect, and has 1 Al at 1.81 Å and 4 La at 2.39 to 2.75 Å.", "r²SCAN": -1.1, "HSE06": -1.11, "PBEsol": -1.04}, {"member": "N_O–v_Al(+2)", "note": "The O is on or near a site of its own, 1.3 Å from the nearest part of the defect, and has 1 N at 1.28 Å and 4 La at 2.67 to 3.00 Å. With the hole the lowest empty level lies only 0.04 eV in r²SCAN and 0.04 eV in PBEsol above the highest filled one, at this k-point, and the far atoms feel only part of the charge that they do of a hole in the perfect crystal (64% in r²SCAN and 60% in PBEsol). So some charge may have fallen towards that hole, or another final state may lie close by, and this shift is less sure.", "r²SCAN": 3.61, "HSE06": 4.04, "PBEsol": 3.36}], "agreement": {"margin": 0.1, "all methods": {"on_each_member's_sign": {"agree": 2, "disagree": 0}, "on_each_pair's_order": {"agree": 1, "disagree": 0}}, "HSE06 against r²SCAN": {"on_each_member's_sign": {"agree": 2, "disagree": 0}, "on_each_pair's_order": {"agree": 1, "disagree": 0}, "mean_difference": 0.21, "mean_absolute_difference_as_percent_of_the_mean_size": 9.3, "mean_absolute_difference_in_changes_between_members_as_percent_of_their_mean_size": 9.3}, "PBEsol against r²SCAN": {"on_each_member's_sign": {"agree": 2, "disagree": 0}, "on_each_pair's_order": {"agree": 1, "disagree": 0}, "mean_difference": -0.095, "mean_absolute_difference_as_percent_of_the_mean_size": 6.6, "mean_absolute_difference_in_changes_between_members_as_percent_of_their_mean_size": 6.6}}}]}